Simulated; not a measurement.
{"reaction": "Ir(MeCp)(chd) + AlCl3 → Ir(chd)Cl + Al(MeCp)Cl2", "what": "Exchange of ligands in the gas: MeCp on Ir changes places with Cl on the Al of AlCl3.", "abbreviations": {"MeCp": "methylcyclopentadienyl, C6H7", "chd": "1,3-cyclohexadiene, C6H8"}, "about": "One reaction of two uncharged molecules in the gas. The first is a precursor for atomic layer or chemical vapour deposition, a fragment of one or the product of its earlier exchanges, and the other a co-reactant, etchant, by-product or radical that it may meet. Such reactions run where doses overlap, and are only analogues of those on a surface. The reaction was listed by rule, so the same pair may react faster in another way, and its molecules may never have been made. Each is taken as a monomer, though some, such as BH3 and many of Al's, dimerise. Formulas show which atoms are joined, and no multiple bonds.", "method": {"program": "PySCF 2.15.1, in Gaussian basis sets with density fitting. Elements beyond Kr have scalar-relativistic core potentials, and lighter ones no relativity.", "search": "The learned potential OrbMol-v2 searched each molecule's shapes, conformers and spins. It sought the path from random guesses with the bonds half made, and by drawing the free molecules together, and followed each saddle down on both sides. Isomers of one complex are taken to interconvert freely.", "structures": "The lowest few forms of each molecule and the lowest path's saddles were relaxed in ωB97X-D3(BJ), in def2-TZVP with def2-SVP on C and H. So were that path's intermediates, and the reactants' complex and the deepest one where the potential binds them by over 34 kJ/mol, in one whole spin. That functional also gave the harmonic vibrations (by finite differences), the dipoles, the Mayer bond orders and the Hirshfeld charges, whose free atoms are spherical, spin-restricted Hartree–Fock ones.", "energies": "Single points on those structures in def2-TZVPD, with no counterpoise correction. ωB97M-V is the main method, and each molecule has the spin that is lowest in it. Open shells are unrestricted, and so is a singlet saddle, pair's complex or molecule with a partly filled d shell, where ωB97X-D3(BJ) finds that lower. Those states were tested for stability only in that functional, from which the others start. The d⁰ molecules of Cr, Ru and Os were tested too, unless a doubt says otherwise, but are taken as open shells only where all four functionals prefer that by 8 kJ/mol or more, since exact exchange favours it. Other singlet molecules are restricted and untested. r²SCAN has no exact exchange, and usually puts barriers too low. Spin–orbit coupling is left out, but for the levels of free O, OH and halogen atoms, which are from separate first-order PBE0 runs in our DFT code.", "thermal_terms": "Ideal gases at 1 bar, of rigid rotors with unscaled harmonic vibrations, each in one conformer. The entropy of modes under about 100 cm⁻¹ is damped by Grimme's formula. All the methods share these terms.", "rates": "Transition-state theory from the free reactants over each saddle, with Eckart's tunnelling. That is in series with their meeting, as hard spheres 5 Å across, and with the products' parting, by detailed balance with such a meeting (or for a single product, with its falling apart at kT/h). They're forward rates, in the limit of high pressure, with any complex in a steady state. An error of 10 kJ/mol changes one eightfold at 300 °C. The shared entropies' error can be tenfold too, and isn't in the spread."}, "known_errors": ["Against measurements on small molecules, ωB97M-V missed three of our five marks. Its reaction enthalpies are off by 7 kJ/mol on average (8%) in 27 cases with no transition metal, which passed, and by 20 (24%) in 14 with one, which missed. Its 16 rates of abstraction are off threefold on average, which passed. Its 12 other rates are off twentyfold, and their changes between like cases by 106%, which missed. The worst are its only two of transition metals: Ti(NMe2)4 with NH3 is ten million times too slow, for no known reason, and Fe(CO)4 with H2, which changes spin, 20,000 times too fast. Its 20 activation energies are off by 7 kJ/mol (42%), which missed. In that order CCSD(T), which lacks that Ti case, is off by 6%, 16%, elevenfold, eightfold and 21%. Four more cases have no calculated rate. Nearly all the rates are of silanes and germanes, and none is of Mo, W, Ru, Rh or Ir, nor of an exchange between centres, a silylation, an addition to an oxo or a transfer of O.", "In 47 random cases with a rate, most of them small, a separate search from other random starts gave one over ten times higher in 1 (2%), by 300,000 times, and over ten times lower in 2.", "DFT refines only the potential's lowest saddle for a stage, unless that fails. "], "molecules": {"Ir(MeCp)(chd)": {"spin": "singlet", "reacting_bonds": ["Ir–C 2.18 Å, order 0.49; summed over that group's 5 donor atoms, 2.12"], "charges_e": ["Ir +0.15"], "dipole_D": 1.13, "symmetry_number": 1}, "AlCl3": {"spin": "singlet", "reacting_bonds": ["Al–Cl 2.07 Å, order 1.27"], "charges_e": ["Al +0.54"], "dipole_D": 0.0, "symmetry_number": 6}, "Ir(chd)Cl": {"spin": "singlet", "reacting_bonds": ["Ir–Cl 2.24 Å, order 0.96"], "charges_e": ["Ir +0.15"], "dipole_D": 4.55, "symmetry_number": 1}, "Al(MeCp)Cl2": {"spin": "singlet", "reacting_bonds": ["Al–C 2.19 Å, order 0.48; summed over that group's 5 donor atoms, 2.15"], "charges_e": ["Al +0.46"], "dipole_D": 4.4, "symmetry_number": 1}}, "reaction_enthalpy_at_298_K_kJ_mol": {"ωB97M-V": 157.3, "PW6B95-D3(BJ)": 139.4, "PBE0-D3(BJ)": 144.1, "r²SCAN-D4": 136.0, "range": "21.3 kJ/mol, 15% of their mean size", "signs": "agree"}, "of_which_zero_point_kJ_mol": -0.6, "reaction_entropy_at_298_K_J_mol_K": 26.0, "ωB97M-V_reaction_free_energy_at_1_bar_kJ_mol": {"100 °C": 147.9, "200 °C": 145.8, "300 °C": 143.7, "400 °C": 141.7}, "paths": [{"whole_spin": "singlet", "tries": 80, "path": "The lowest found. A lower one may exist.", "stages": [{"saddle_between": "the reactants' complex and an intermediate with both the old and the new bonds, by descents on the potential, whose saddle is like this one", "imaginary_mode_cm-1": "102i", "enthalpy_over_the_free_reactants_at_298_K_kJ_mol": {"ωB97M-V": 15.5, "PW6B95-D3(BJ)": 3.3, "PBE0-D3(BJ)": 6.7, "r²SCAN-D4": 2.2, "range": "13.3 kJ/mol, of values near zero", "signs": "agree"}, "of_which_zero_point_kJ_mol": 1.1, "entropy_at_298_K_J_mol_K": -187.8, "parting": ["Ir–C 2.17 Å, order 0.44; summed over that group's 5 donor atoms, 1.33", "Al–Cl 2.15 Å, order 0.98"], "forming": ["Ir–Cl 2.89 Å, order 0.17", "Al–C 2.12 Å, order 0.57; summed over that group's 5 donor atoms, 0.67"], "charge_on_the_first_reactants_atoms_e": 0.33, "structure_Å": "Ir 0.00 0.00 0.00; C 1.43 2.36 1.95; H 1.89 2.61 2.93; H 2.13 2.66 1.16; H 0.51 2.96 1.85; C 1.13 0.89 1.89; C 2.15 -0.17 1.85; H 3.15 0.00 2.26; C 1.45 -1.41 2.02; H 1.91 -2.40 2.01; C 0.07 -1.15 2.11; H -0.71 -1.90 2.27; C -0.12 0.28 2.15; H -1.04 0.81 2.42; C -0.36 0.18 -2.09; H 0.45 -0.05 -2.79; C -0.41 1.44 -1.43; H 0.31 2.23 -1.65; C -1.37 1.49 -0.35; H -1.33 2.39 0.29; C -2.77 0.91 -0.56; H -3.35 1.60 -1.19; H -3.28 0.87 0.42; C -2.67 -0.49 -1.19; H -3.03 -1.25 -0.49; H -3.30 -0.56 -2.09; C -1.23 -0.82 -1.55; H -1.04 -1.85 -1.87; Al 3.03 -0.41 -0.06; Cl 1.89 -1.90 -1.10; Cl 4.93 -1.22 0.45; Cl 3.22 1.43 -1.11"}, {"no_barrier": "On the potential the free products can fall together into an intermediate with both the old and the new bonds with no barrier. ωB97X-D3(BJ) single points at 18 places on that approach, from +6 to -171 kJ/mol over those molecules in their lowest spins, show none over 4 kJ/mol, though one between two of them wouldn't show, and that functional and basis tend to bind more than ωB97M-V does."}], "lowest_complexes_found": [{"what": "the reactants' complex", "enthalpy_over_the_free_reactants_at_298_K_kJ_mol": {"ωB97M-V": -68.8, "PW6B95-D3(BJ)": -72.1, "PBE0-D3(BJ)": -74.2, "r²SCAN-D4": -72.9, "range": "5.4 kJ/mol, 8% of their mean size", "signs": "agree"}, "entropy_at_298_K_J_mol_K": -172.7, "parting": ["Ir–C 2.20 Å, order 0.42; summed over that group's 5 donor atoms, 1.92", "Al–Cl 2.11 Å, order 1.15"], "forming": ["Ir–Cl 5.08 Å, order 0.00", "Al–C 2.21 Å, order 0.40; summed over that group's 5 donor atoms, 0.53"], "charge_on_the_first_reactants_atoms_e": 0.34}, {"what": "an intermediate with both the old and the new bonds", "enthalpy_over_the_free_reactants_at_298_K_kJ_mol": {"ωB97M-V": -9.5, "PW6B95-D3(BJ)": -12.7, "PBE0-D3(BJ)": -17.2, "r²SCAN-D4": -17.6, "range": "8.1 kJ/mol, 57% of their mean size", "signs": "agree"}, "entropy_at_298_K_J_mol_K": -190.0, "parting": ["Ir–C 2.31 Å, order 0.45; summed over that group's 5 donor atoms, 0.92", "Al–Cl 2.19 Å, order 0.89"], "forming": ["Ir–Cl 2.51 Å, order 0.32", "Al–C 1.99 Å, order 0.83; summed over that group's 5 donor atoms, 1.04"], "other_bonds_between_the_two": ["Ir–Cl 2.56 Å, order 0.30"], "charge_on_the_first_reactants_atoms_e": 0.14}]}], "rates": {"°C": [100, 200, 300, 400], "log10_rate_constant_cm3_per_molecule_and_s": {"ωB97M-V": [-30.4, -25.7, -22.7, -20.5], "PW6B95-D3(BJ)": [-27.9, -23.7, -21.1, -19.2], "PBE0-D3(BJ)": [-28.5, -24.3, -21.5, -19.5], "r²SCAN-D4": [-27.4, -23.4, -20.7, -18.9], "range": [3.0, 2.3, 2.0, 1.6]}, "ωB97M-V_log10_chance_per_collision": [-20.7, -16.1, -13.1, -11.0], "ωB97M-V_limited_at_300_°C_by": "the products' parting, so this is only a ceiling, and the need to line up can make the real rate far lower", "ωB97M-V_tunnelling_factor_at_the_highest_saddle": [1.0, 1.0, 1.0, 1.0]}, "run_times": ["search over shapes, conformers and spins, with the learned potential OrbMol-v2 (28 atoms): 219 s on 16 vCPUs (AMD EPYC).", "ωB97X-D3(BJ) relaxations and vibrations, and single points in four functionals, in PySCF, 3 runs (16 to 28 atoms): 813 to 4,936 s each on 8 vCPUs (AMD EPYC, Intel Xeon).", "search over shapes, conformers and spins, with the learned potential OrbMol-v2, 3 runs (4 to 16 atoms): 13 to 61 s each on 4 vCPUs (AMD EPYC).", "ωB97X-D3(BJ) relaxations and vibrations, and single points in four functionals, in PySCF (4 atoms): 68 s on 4 vCPUs (AMD EPYC).", "search for a reaction's path, with the learned potential OrbMol-v2 (32 atoms): 1,420 s on 16 vCPUs (AMD EPYC).", "ωB97X-D3(BJ) saddle search and vibrations, and single points in four functionals, in PySCF (32 atoms): 4,390 s on 32 vCPUs (Intel Xeon).", "ωB97X-D3(BJ) single points along a path, in PySCF (32 atoms): 1,738 s on 32 vCPUs (AMD EPYC).", "ωB97X-D3(BJ) relaxation of a complex, its vibrations, and single points in four functionals, in PySCF, 2 runs (32 atoms): 5,558 to 7,659 s each on 32 vCPUs (AMD EPYC)."]}